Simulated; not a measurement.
{"formula": "GdAuO3", "space_group": "Pbcm", "property": "altermagnetism and spin splitting", "method": {"name": "r²SCAN", "program": "dft", "known_error": "Its classing of a given order agreed with a second analysis for all 137 antiferromagnets in our tests, so it is as sure as the calculated order and structure."}, "notes": ["The values leave out spin–orbit coupling.", "The remaining notes are on the crystal's structure and ground state.", "The gap in r²SCAN is typically 20 to 30% too narrow, by our tests.", "r²SCAN can choose the wrong magnetic order, or give one to a crystal that really has none."], "values": {"is_altermagnet": false, "largest_spin_moment_within_a_sphere_μB": 6.87, "best_other_order_less_best_altermagnet_meV_per_magnetic_atom": -1.1}, "structure": {"cell": {"a": 3.857, "b": 12.796, "c": 5.58}, "sites": [["Gd", "4d", 0.236, 0.0781, 0.25], ["Au", "4d", 0.4404, 0.8303, 0.25], ["O", "4c", 0.3013, 0.25, 0], ["O", "8e", 0.244, 0.5767, 0.5015]], "relaxed_in": "r²SCAN", "starting_structure": "a guess, made by putting other elements into another crystal's structure, and relaxing or resizing it with learned potentials"}, "ground_state": {"method": "r²SCAN", "program": "dft", "energy_above_hull_meV_per_atom": 0, "magnetic_order": "antiferromagnetic"}, "notes_on_the_results": {"notes": ["In the calculated order, spins are opposed in all of the Gd–Gd pairs at 3.86 Å and in all at 3.88 Å. The real crystal's pattern can be another.", "It isn't an altermagnet, since a translation takes one spin's atoms to the other's, which makes the two spins' bands the same at every k-point. Of the orders that were searched, the best altermagnet lies 1.1 meV per Gd higher. That compares the best order of each sort on the structure and k-points of the search's rougher runs, and so leaves out what each gains by relaxing."]}}